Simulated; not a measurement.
{"material": "P2₁2₁2₁ Ag₂GeO₃(010) on P4₂/mnm TiO₂(101)", "family": "junctions of semiconductors and insulators", "design": {"substrate": "TiO2", "film": "Ag2GeO3", "fit": 1}, "method": "One abrupt interface between two stoichiometric slabs in vacuum, at 0 K, with the film strained to the substrate. Indices are on the axes of each space group's standard setting. Each crystal was relaxed beforehand in r²SCAN+rVV10 in VASP. The learned potential PET-MAD ranked its faces and endings, and with D3 chose the arrangement, and but for magnetic metals and some other magnets set the film's thinning and inner displacements and each slab's far face, which DFT holds as they are. r²SCAN+rVV10 in our DFT code (PAW, 480 eV, dipole correction) relaxed up to 6 Å on each side of the interface, and the same atoms of each slab alone, for up to three pairs of endings. The values are those of the pair with the highest work of separation less the cost of its two cuts, which is the potential's less what the bare slabs gain in DFT. Band edges are those of the unstrained bulk crystals in HSE06, plus any spin–orbit shift from r²SCAN in VASP, lined up by the atoms' potentials in each slab's middle, and followed to the interface along any field there.", "check_against_measurements": {"summary": "The valence offsets were compared with published measurements on 103 pairs, whatever face was measured, and the conduction offsets on 40, many of them derived from measured gaps. They were 0.91 and 0.93 eV off (root mean square). Half of the valence offsets were within 0.38 eV, but 19 missed by over 1 eV, and the worst by 3.9 eV. Sorted afterwards, those with a face that is said to be made neutral by a partly filled plane, or with a warning of a field, did no better than predicting no change, and those with a gap of over 6 eV were about 1.2 eV off. The work and the dipole are unchecked. About a fifth of the library was added after this comparison: most of its magnets, ordered alloys and semimetals, every crystal of over 24 atoms, and those with Pr, Nd or a noble gas.", "properties": {"valence offset": {"bar": "missed, with a mean error in a change of 0.92 eV, against a bar of 0.35 and 1.76 for predicting no change", "least_change_taken_as_resolved": "0.95 eV"}, "conduction offset": {"bar": "missed, with a mean error in a change of 0.70 eV, against a bar of 0.35 and 1.42 for predicting no change", "least_change_taken_as_resolved": "0.95 eV"}}}, "warnings": ["Nothing tests how far the two crystals would react in time, or whether this interface could be grown. Other faces, endings or oxygen contents can give very different values."], "substrate": {"formula": "TiO2", "space_group": "P4_2/mnm", "lattice_lengths_A": [4.587, 4.587, 2.957], "face": "(101)", "cells_in_the_ending": 1, "outer_planes_before_relaxing": "O₂, Ti₂ at 0.8 Å, O₂ at 1.5 Å, O₂ at 2.5 Å", "on_the_relaxed_bare_face": "each element's outermost atom lies at a depth of 0.0 Å for O and 0.8 Å for Ti", "hse06_gap_eV": 3.37, "r2scan_rvv10_gap_without_spin_orbit_coupling_eV": 2.21, "spin_orbit_coupling_included": false, "bare_ionisation_energy_eV": 7.54, "bare_electron_affinity_eV": 4.16}, "film": {"formula": "Ag2GeO3", "space_group": "P2_12_12_1", "lattice_lengths_A": [4.652, 6.931, 10.489], "face": "(010)", "cells_in_the_ending": 1, "outer_planes_before_relaxing": "GeO₂, Ag₂O at 0.4 Å, Ag₂GeO at 2.0 Å, O₂ at 2.3 Å", "on_the_relaxed_bare_face": "each element's outermost atom lies at a depth of 0.0 Å for O, 0.2 Å for Ag and 0.5 Å for Ge", "note": "The lattice lengths are the unstrained crystal's, and the bare levels the strained film's.", "hse06_gap_eV": 1.24, "r2scan_rvv10_gap_without_spin_orbit_coupling_eV": 0.4, "spin_orbit_coupling_included": true, "bare_ionisation_energy_eV": 6.23, "bare_electron_affinity_eV": 4.99}, "fit": "1 cell of Ag₂GeO₃(010) on 2 of TiO₂(101), with [100] along [010], in 50.1 Å² and 180 atoms; the film is strained by +4.1% and −1.4% in the plane and −2.2% along its normal", "values": {"valence_offset_eV": 0.25, "conduction_offset_eV": -1.89, "work_of_separation_J_per_m2": 1.62, "shortest_distance_across_A": 1.76, "interface_dipole_eV": -1.06, "alignment": "straddling (type I), with the lower conduction edge in Ag₂GeO₃ and the higher valence edge in Ag₂GeO₃"}, "standard_errors": {}, "definitions": {"valence_offset_eV": "The film's valence edge less the substrate's.", "conduction_offset_eV": "The film's conduction edge less the substrate's.", "work_of_separation_J_per_m2": "The energy to part the interface into two relaxed slabs, with the film still strained.", "shortest_distance_across_A": "The shortest distance between an atom of the substrate and one of the film.", "interface_dipole_eV": "How far joining raises the film's levels against the substrate's, from where a common vacuum level puts them."}, "search": ["the learned potential PET-MAD, with D3's dispersion, relaxed 32 placings of 2 pairs of endings, and has a work of separation of 1.59 J/m² for this one", "TiO₂ ends, before relaxing and in one cell of its face, in O₂, Ti₂ at 0.8 Å, O₂ at 1.5 Å, O₂ at 2.5 Å", "Ag₂GeO₃ ends, before relaxing and in one cell of its face, in GeO₂, Ag₂O at 0.4 Å, Ag₂GeO at 2.0 Å, O₂ at 2.3 Å", "Ag₂GeO₃ is chiral, and the search may have laid it in either hand"], "other_endings": ["in the same DFT with Ag₂GeO₃ ending in AgO, AgGeO at 1.7 Å, O at 1.9 Å (the cut goes through a plane of Ag₂GeO₂, and leaves it partly filled, with AgO), which ranks 0.46 J/m² behind: valence offset +1.07 eV, conduction offset −1.07 eV, dipole +0.16 eV and work of separation 1.12 J/m², with a bare ionisation energy of 6.63 eV for Ag₂GeO₃ and O–Ti nearest across (its joined cell's furthest atom, of Ag, moved 1.86 Å; less sure, for a rearranged joined cell and the start of a reaction or of mixing)"], "bonding": "shortest distance across 1.76 Å (Ge–O, the film's atom first); contacts within 1.17 times their covalent radii and 0.7 Å of both atoms' shortest: Ge–O 2.0 per nm² at 1.76 Å, O–Ti 6.0 per nm² at 1.97–2.03 Å, Ag–O 4.0 per nm² at 2.15–2.19 Å", "structure": {"cell_A": [[4.587, 0.0, 0.0], [0.0, 10.916, 0.0], [0.0, 0.0, 56.0]], "symbols": "O O Ti Ti O O O O Ti Ti O O O O Ti Ti O O O O Ti Ti O O O O Ti Ti O O O O Ti Ti O O O O Ti Ti O O O O Ti Ti O O O O Ti Ti O O O O Ti Ti O O O O Ti Ti O O O O Ti Ti O O O O Ti Ti O O O O Ti Ti O O O O Ti Ti O O O O Ti Ti O O O O Ge Ag Ag O O Ag Ag Ge O O O O Ge Ag Ag O O Ag Ag Ge O O O O Ge Ag Ag O O Ag Ag Ge O O O O Ge Ag Ag O O Ag Ag Ge O O O O Ge Ag Ag O O Ag Ag Ge O O O O Ge Ag Ag O O Ag Ag Ge O O O O Ge Ag Ag O O Ag Ag Ge O O", "substrate_atoms": 96, "positions_from_the_learned_potential_A": [[1.33, 4.52, 6.75], [0.96, 1.8, 6.75], [0.23, 0.34, 7.55], [2.07, 3.07, 7.55], [3.2, 1.43, 8.19], [3.68, 4.16, 8.19], [1.37, 2.94, 9.23], [0.92, 0.21, 9.23], [4.48, 4.09, 9.9], [2.4, 1.36, 9.91], [3.21, 5.3, 10.69], [3.67, 2.57, 10.69], [1.4, 1.35, 11.66], [0.89, 4.08, 11.66], [0.0, 2.55, 12.43], [2.29, 5.28, 12.43], [3.19, 3.73, 13.19], [3.69, 1.0, 13.19], [1.4, 5.24, 14.16], [0.9, 2.51, 14.16], [0.0, 0.95, 14.92], [2.29, 3.68, 14.92], [3.19, 2.12, 15.67], [3.69, 4.85, 15.67], [1.4, 3.63, 16.65], [0.9, 0.91, 16.65], [0.0, 4.81, 17.4], [2.29, 2.08, 17.4], [3.19, 0.52, 18.16], [3.69, 3.25, 18.16], [1.4, 2.03, 19.13], [0.9, 4.76, 19.13], [0.0, 3.2, 19.89], [2.29, 0.48, 19.89], [3.2, 4.36, 20.62], [3.71, 1.66, 20.67], [1.43, 0.45, 21.65], [0.91, 3.16, 21.62], [0.01, 1.6, 22.37], [2.27, 4.26, 22.33], [3.23, 2.79, 23.15], [3.75, 0.05, 23.15], [1.52, 4.35, 24.11], [0.93, 1.61, 24.17], [0.11, 0.11, 24.83], [2.51, 2.82, 25.02], [3.21, 1.2, 25.5], [3.92, 3.92, 25.52], [1.33, 9.98, 6.75], [0.96, 7.25, 6.75], [0.23, 5.8, 7.55], [2.07, 8.53, 7.55], [3.2, 6.89, 8.19], [3.68, 9.62, 8.19], [1.37, 8.4, 9.23], [0.92, 5.67, 9.23], [4.48, 9.55, 9.9], [2.4, 6.82, 9.91], [3.21, 10.76, 10.69], [3.67, 8.03, 10.69], [1.4, 6.81, 11.66], [0.89, 9.53, 11.66], [0.0, 8.01, 12.43], [2.29, 10.74, 12.43], [3.19, 9.19, 13.19], [3.69, 6.46, 13.19], [1.4, 10.69, 14.16], [0.9, 7.97, 14.16], [0.0, 6.41, 14.92], [2.29, 9.14, 14.92], [3.19, 7.58, 15.67], [3.69, 10.31, 15.67], [1.4, 9.09, 16.65], [0.9, 6.36, 16.65], [0.0, 10.27, 17.4], [2.29, 7.54, 17.4], [3.19, 5.98, 18.16], [3.69, 8.71, 18.16], [1.4, 7.49, 19.13], [0.9, 10.22, 19.13], [0.0, 8.66, 19.89], [2.29, 5.93, 19.89], [3.21, 9.86, 20.65], [3.72, 7.12, 20.63], [1.43, 5.88, 21.6], [0.93, 8.65, 21.6], [0.07, 7.18, 22.33], [2.32, 9.81, 22.48], [3.21, 8.21, 23.12], [3.73, 5.49, 22.98], [1.41, 9.74, 24.11], [0.94, 6.98, 24.05], [4.54, 5.34, 24.54], [2.35, 7.97, 24.92], [3.36, 6.58, 25.55], [3.6, 9.33, 25.55], [1.25, 2.18, 49.25], [1.3, 5.24, 49.25], [1.86, 3.69, 48.79], [2.36, 7.11, 49.0], [2.21, 0.19, 48.88], [3.26, 9.07, 48.79], [3.1, 3.69, 47.59], [4.32, 5.68, 47.47], [4.0, 1.73, 47.38], [4.18, 9.26, 47.33], [0.44, 10.77, 47.18], [0.75, 7.91, 47.06], [3.08, 9.17, 45.91], [2.73, 6.31, 45.76], [1.91, 7.86, 45.67], [1.56, 4.49, 45.65], [1.88, 0.56, 45.57], [0.44, 2.69, 45.38], [1.13, 8.14, 44.17], [4.28, 6.06, 44.06], [0.01, 9.98, 43.92], [4.14, 2.42, 43.93], [3.33, 0.87, 43.84], [2.95, 3.73, 43.68], [0.66, 2.5, 42.52], [1.03, 5.35, 42.35], [1.85, 3.81, 42.27], [2.3, 7.17, 42.28], [1.99, 0.17, 42.14], [3.43, 9.01, 42.03], [2.67, 3.55, 40.78], [4.11, 5.62, 40.67], [3.8, 1.71, 40.53], [4.26, 9.27, 40.54], [0.49, 10.81, 40.46], [0.86, 7.96, 40.29], [3.15, 9.18, 39.13], [2.78, 6.33, 38.96], [1.96, 7.88, 38.88], [1.51, 4.51, 38.89], [1.82, 0.6, 38.74], [0.39, 2.67, 38.64], [1.13, 8.14, 37.39], [4.28, 6.06, 37.28], [0.01, 9.98, 37.14], [4.14, 2.42, 37.15], [3.33, 0.87, 37.07], [2.95, 3.73, 36.9], [0.66, 2.5, 35.74], [1.03, 5.35, 35.57], [1.85, 3.81, 35.49], [2.3, 7.17, 35.5], [1.99, 0.17, 35.36], [3.43, 9.01, 35.25], [2.67, 3.55, 34.0], [4.11, 5.62, 33.89], [3.8, 1.71, 33.75], [4.26, 9.27, 33.76], [0.49, 10.81, 33.68], [0.86, 7.96, 33.51], [3.15, 9.18, 32.35], [2.78, 6.33, 32.18], [1.96, 7.88, 32.1], [1.51, 4.51, 32.11], [1.82, 0.6, 31.96], [0.39, 2.67, 31.86], [1.15, 8.1, 30.6], [4.28, 6.02, 30.49], [0.11, 9.98, 30.33], [4.17, 2.36, 30.37], [3.35, 0.82, 30.29], [3.17, 3.7, 29.74], [0.86, 2.31, 29.14], [1.15, 5.3, 28.86], [1.82, 3.71, 28.56], [2.36, 7.27, 28.74], [2.33, 0.11, 28.32], [3.77, 8.94, 28.43], [1.84, 3.25, 26.89], [4.3, 5.9, 27.36], [4.29, 1.98, 27.22], [0.06, 9.13, 26.96], [0.79, 10.73, 26.73], [1.32, 7.96, 26.61]], "relaxed_positions_A": [[1.33, 4.52, 6.75], [0.96, 1.8, 6.75], [0.23, 0.34, 7.55], [2.07, 3.07, 7.55], [3.2, 1.43, 8.19], [3.68, 4.16, 8.19], [1.37, 2.94, 9.23], [0.92, 0.21, 9.23], [4.48, 4.09, 9.9], [2.4, 1.36, 9.91], [3.21, 5.3, 10.69], [3.67, 2.57, 10.69], [1.4, 1.35, 11.66], [0.89, 4.08, 11.66], [0.0, 2.55, 12.43], [2.29, 5.28, 12.43], [3.19, 3.73, 13.19], [3.69, 1.0, 13.19], [1.4, 5.24, 14.16], [0.9, 2.51, 14.16], [0.0, 0.95, 14.92], [2.29, 3.68, 14.92], [3.19, 2.12, 15.67], [3.69, 4.85, 15.67], [1.4, 3.63, 16.65], [0.9, 0.91, 16.65], [0.0, 4.81, 17.4], [2.29, 2.08, 17.4], [3.19, 0.52, 18.16], [3.69, 3.25, 18.16], [1.4, 2.03, 19.13], [0.9, 4.76, 19.13], [0.0, 3.2, 19.89], [2.29, 0.48, 19.89], [3.2, 4.36, 20.62], [3.71, 1.65, 20.67], [1.43, 0.45, 21.65], [0.91, 3.16, 21.62], [0.01, 1.6, 22.38], [2.28, 4.25, 22.34], [3.23, 2.78, 23.15], [3.75, 0.04, 23.15], [1.53, 4.35, 24.11], [0.93, 1.61, 24.16], [0.12, 0.1, 24.83], [2.5, 2.82, 25.03], [3.22, 1.2, 25.51], [3.92, 3.9, 25.51], [1.33, 9.98, 6.75], [0.96, 7.25, 6.75], [0.23, 5.8, 7.55], [2.07, 8.53, 7.55], [3.2, 6.89, 8.19], [3.68, 9.62, 8.19], [1.37, 8.4, 9.23], [0.92, 5.67, 9.23], [4.48, 9.55, 9.9], [2.4, 6.82, 9.91], [3.21, 10.76, 10.69], [3.67, 8.03, 10.69], [1.4, 6.81, 11.66], [0.89, 9.53, 11.66], [0.0, 8.01, 12.43], [2.29, 10.74, 12.43], [3.19, 9.19, 13.19], [3.69, 6.46, 13.19], [1.4, 10.69, 14.16], [0.9, 7.97, 14.16], [0.0, 6.41, 14.92], [2.29, 9.14, 14.92], [3.19, 7.58, 15.67], [3.69, 10.31, 15.67], [1.4, 9.09, 16.65], [0.9, 6.36, 16.65], [0.0, 10.27, 17.4], [2.29, 7.54, 17.4], [3.19, 5.98, 18.16], [3.69, 8.71, 18.16], [1.4, 7.49, 19.13], [0.9, 10.22, 19.13], [0.0, 8.66, 19.89], [2.29, 5.93, 19.89], [3.21, 9.85, 20.65], [3.72, 7.11, 20.63], [1.43, 5.88, 21.6], [0.93, 8.64, 21.6], [0.07, 7.16, 22.33], [2.33, 9.8, 22.47], [3.21, 8.2, 23.12], [3.74, 5.48, 22.98], [1.41, 9.73, 24.12], [0.95, 6.97, 24.04], [4.54, 5.34, 24.56], [2.34, 7.97, 24.92], [3.36, 6.57, 25.56], [3.6, 9.33, 25.54], [1.24, 2.19, 49.25], [1.3, 5.25, 49.25], [1.85, 3.69, 48.79], [2.36, 7.12, 49.01], [2.2, 0.2, 48.88], [3.26, 9.08, 48.8], [3.09, 3.7, 47.59], [4.31, 5.68, 47.47], [3.99, 1.74, 47.38], [4.17, 9.27, 47.34], [0.43, 10.77, 47.19], [0.74, 7.92, 47.06], [3.08, 9.18, 45.92], [2.73, 6.32, 45.76], [1.91, 7.87, 45.68], [1.56, 4.5, 45.65], [1.87, 0.57, 45.57], [0.44, 2.69, 45.38], [1.13, 8.15, 44.17], [4.28, 6.06, 44.06], [0.01, 9.98, 43.92], [4.14, 2.42, 43.93], [3.32, 0.88, 43.85], [2.95, 3.73, 43.68], [0.65, 2.51, 42.52], [1.02, 5.36, 42.35], [1.84, 3.82, 42.27], [2.3, 7.17, 42.28], [1.98, 0.18, 42.14], [3.42, 9.01, 42.03], [2.67, 3.56, 40.78], [4.11, 5.63, 40.67], [3.79, 1.72, 40.53], [4.25, 9.27, 40.54], [0.48, 10.82, 40.46], [0.85, 7.96, 40.29], [3.15, 9.19, 39.13], [2.78, 6.34, 38.96], [1.96, 7.88, 38.88], [1.5, 4.52, 38.89], [1.82, 0.6, 38.75], [0.38, 2.68, 38.64], [1.13, 8.15, 37.39], [4.28, 6.06, 37.28], [0.01, 9.98, 37.14], [4.14, 2.42, 37.15], [3.32, 0.88, 37.07], [2.95, 3.73, 36.9], [0.65, 2.51, 35.74], [1.02, 5.36, 35.57], [1.84, 3.82, 35.49], [2.3, 7.17, 35.5], [1.98, 0.18, 35.36], [3.42, 9.01, 35.25], [2.67, 3.56, 34.0], [4.11, 5.63, 33.89], [3.79, 1.72, 33.75], [4.25, 9.27, 33.76], [0.48, 10.82, 33.68], [0.85, 7.96, 33.51], [3.15, 9.19, 32.35], [2.78, 6.34, 32.18], [1.96, 7.88, 32.1], [1.5, 4.52, 32.11], [1.82, 0.6, 31.97], [0.38, 2.68, 31.86], [1.14, 8.1, 30.61], [4.28, 6.05, 30.49], [0.1, 9.99, 30.32], [4.16, 2.37, 30.37], [3.34, 0.84, 30.3], [3.17, 3.72, 29.75], [0.86, 2.32, 29.15], [1.15, 5.31, 28.87], [1.82, 3.72, 28.56], [2.35, 7.28, 28.73], [2.31, 0.1, 28.33], [3.77, 8.94, 28.43], [1.84, 3.26, 26.9], [4.31, 5.91, 27.37], [4.27, 1.98, 27.27], [0.05, 9.13, 26.95], [0.79, 10.74, 26.73], [1.32, 7.97, 26.61]], "largest_force_eV_per_A": 0.049}, "run_times": ["structure search with the learned potential PET-MAD and D3 (180 atoms): 330 s on 16 vCPUs (AMD EPYC).", "r²SCAN+rVV10 potentials and edges of a bulk crystal in our DFT code, 2 runs (6 to 24 atoms): 4 to 10 s each on 16 vCPUs (AMD EPYC).", "HSE06 band edges of a bulk crystal in our DFT code (6 atoms): 6 s on 16 vCPUs (AMD EPYC).", "HSE06 band edges of a bulk crystal in our DFT code (24 atoms): 21 s on 60 vCPUs (AMD EPYC).", "r²SCAN+rVV10 relaxation of a slab in our DFT code, 5 runs (84 to 180 atoms): 101 to 669 s each on 16 vCPUs (AMD EPYC, Intel Xeon).", "r²SCAN+rVV10 single point of a slab in our DFT code, 5 runs (84 to 180 atoms): 45 to 345 s each on 16 vCPUs (AMD EPYC, Intel Xeon)."]}